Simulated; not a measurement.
{"property": "segregation of a dopant, solute or vacancy to a planar fault", "host": "Ir", "host_structure": "fcc", "fault": "top of the slip by 1/6[1 1 -2] on (1 1 1)", "guest": "Ga on a site of Ir", "series": ["Guests on sites of Ir at the top of the slip by 1/6[1 1 -2] on (1 1 1) in fcc Ir"], "definition": "A segregation energy is that of the cell with the guest at a site, less that with it at the reference, 10.0 Å from the fault's middle. A negative one means that the fault binds the guest. The crystal has slipped by 0.58 of the vector, where its energy is highest, so a negative one lowers the barrier to slip.", "method": "r²SCAN, with plane waves and PAW, in a fixed periodic cell of 120 sites, in which the faults lie 22 Å apart and the guest 9.4 Å from its images. The learned potential PET-MAD, which knows no charge, relaxed 15 starts, with the guest or its neighbours pushed off each site. r²SCAN relaxed every atom, from each ideal site, keeping each start's symmetry, with each atomic plane's centre held sideways. The plane waves faded out smoothly about a cutoff of 570 eV, with Gaussian smearing of 0.2 eV, and energies are taken to zero width. It was relaxed on 4×4×1 k-points, and its energy is on 7×7×2. The DFT code's search for lower electronic states ran on each final structure, on the coarser mesh, and included magnetic ones. PBEsol and RPBE repeated the main sites as single points on r²SCAN's structures, at 330 and 330 eV. The structures were scaled by 0.996 for PBEsol and 1.011 for RPBE, which brings the pure host to that functional's own volume. There is no spin–orbit coupling, and no vibration or temperature. Neighbours are listed out to 3.32 Å, or to 1.22 times the nearest one's distance if that is more.", "known_errors": "These segregation energies haven't been checked against measurements. Wider or longer cells, or denser k-meshes, moved the energies of ten substitutional solutes in nonmagnetic elemental metals by 0.005 eV (5%) on average, and at most by 0.02. Larger cells weren't tried in compounds. A search with three times the starts and no symmetry changed one of 13 cases drawn at random, none of them an interstitial, by over 0.01 eV. That was Ni in TiN, by 0.06, which can leave its site in several directions. A metal's expansion is an estimate, corrected by the finer mesh's stress and a guessed stiffness, and can differ by 0.05 Å from its relaxed structure's.", "segregation_energy_on_the_site_nearest_the_fault's_middle_eV": {"r2SCAN": -0.174, "PBEsol": -0.196, "RPBE": -0.179}, "agreement": "The methods agree on the sign. They span 0.022, or 12% of their mean size.", "sites": [{"height_ang": -1.16, "segregation_energy_eV": {"r2SCAN": -0.174, "PBEsol": -0.196, "RPBE": -0.179}, "r2SCAN": {"without_the_guest": {"neighbours_ang": "2 Ir at 2.695, 3 Ir at 2.707, 6 Ir at 2.719, 1 Ir at 3.220", "bader_charge_e": -0.02}, "neighbours_ang": "2 Ir at 2.664, 2 Ir at 2.700, 2 Ir at 2.718, 2 Ir at 2.726, 2 Ir at 2.742, 1 Ir at 2.765, 1 Ir at 3.193", "move_off_the_site_ang": 0.04, "bader_charge_e": 0.89, "segregation_on_the_coarser_mesh_eV": -0.155}}, {"height_ang": -3.37, "segregation_energy_eV": {"r2SCAN": -0.075, "PBEsol": -0.057, "RPBE": -0.056}, "r2SCAN": {"without_the_guest": {"neighbours_ang": "3 Ir at 2.707, 9 Ir at 2.718", "bader_charge_e": 0.02}, "neighbours_ang": "2 Ir at 2.692, 5 Ir at 2.711, 2 Ir at 2.720, 3 Ir at 2.734", "move_off_the_site_ang": 0.02, "bader_charge_e": 0.95, "segregation_on_the_coarser_mesh_eV": -0.07}}, {"height_ang": -5.58, "segregation_energy_eV": {"r2SCAN": 0.055}, "r2SCAN": {"without_the_guest": {"neighbours_ang": "12 Ir at 2.718", "bader_charge_e": 0.0}, "neighbours_ang": "2 Ir at 2.710, 4 Ir at 2.717, 5 Ir at 2.724, 1 Ir at 2.727", "move_off_the_site_ang": 0.01, "bader_charge_e": 0.92, "segregation_on_the_coarser_mesh_eV": 0.056}}, {"height_ang": -7.8, "segregation_energy_eV": {"r2SCAN": 0.014}, "r2SCAN": {"without_the_guest": {"neighbours_ang": "12 Ir at 2.719", "bader_charge_e": 0.0}, "neighbours_ang": "6 Ir at 2.715, 6 Ir at 2.725", "move_off_the_site_ang": 0.0, "bader_charge_e": 0.92, "segregation_on_the_coarser_mesh_eV": 0.016}}, {"height_ang": -10.02, "role": "the reference", "stands_at_eV": 0.0, "r2SCAN": {"without_the_guest": {"neighbours_ang": "12 Ir at 2.719", "bader_charge_e": 0.0}, "neighbours_ang": "6 Ir at 2.715, 6 Ir at 2.724", "move_off_the_site_ang": 0.0, "bader_charge_e": 0.93}}], "change_in_the_fault's_energy_for_each_percent_of_those_sites_mJ_per_m2": {"about": "It's an estimate for dilute guests spread at random, with no segregation. One part sums the energies on the 6 atomic planes of Ir nearest the fault, and is uncertain by about 2.1, from the reference alone. The other is from the fault's own stress, as each per cent changes the lattice by −0.002%, taken as alike along all axes.", "r2SCAN": -9.7, "its_parts": {"from_the_sites": -9.7, "from_the_lattice": 0.0}}, "relaxation_volume_at_the_reference_from_the_cell's_pressure_r2SCAN_ang3": -0.1, "clean_fault_r2SCAN": {"energy_mJ_per_m2": 730, "expansion_along_the_normal_ang": 0.07, "volume_for_each_site_ang3": 14.26}, "perfect_crystal_r2SCAN": {"space_group": "Fm-3m (225)", "unstrained_cell_to_which_the_indices_refer": {"a_ang": 3.845, "b_ang": 3.845, "c_ang": 3.845, "alpha": 90.0, "beta": 90.0, "gamma": 90.0}, "bulk_modulus_at_fixed_shape_and_sites_GPa": 377}, "structures_r2SCAN": {"about": "The atoms are those nearest the guest, in Å from it, with z along the fault's normal.", "cell_ang": [[8.157, -4.709, 0.0], [0.0, 9.419, 0.0], [-0.571, 1.24, 22.269]], "at_a_height_of_-1.16_ang": ["Ga 0.000 0.000 0.000", "Ir -0.581 1.248 2.280", "Ir 0.790 -1.129 2.282", "Ir 1.345 2.341 -0.026", "Ir 2.701 -0.005 -0.026", "Ir -1.359 -2.351 -0.042", "Ir -2.718 -0.001 -0.044", "Ir 1.343 -0.789 -2.236", "Ir -0.013 1.560 -2.237", "Ir 1.345 -2.389 -0.048", "Ir -1.397 2.359 -0.049", "Ir -1.375 -0.793 -2.264", "Ir -1.943 -1.121 2.273", "Ir 2.131 1.229 2.291", "Ir 2.698 1.557 -2.230", "Ir -0.011 -3.140 -2.237", "Ir -2.724 1.561 -2.238", "Ir -0.583 -3.479 2.282", "Ir -3.305 1.236 2.282", "Ir 3.495 -1.121 2.287", "Ir 0.777 3.590 2.285", "Ir -0.583 -0.336 4.473", "Ir -1.944 3.582 2.284", "Ir 2.131 -3.475 2.283", "Ir -0.017 4.697 -0.039", "Ir 4.059 -2.364 -0.038", "Ir 4.070 2.349 -0.035", "Ir 4.065 -0.794 -2.239", "Ir -1.367 3.920 -2.244", "Ir 2.710 -3.145 -2.244"], "at_the_reference": ["Ga 0.000 0.000 0.000", "Ir 1.357 2.351 -0.001", "Ir 2.715 0.000 -0.001", "Ir -1.358 -2.351 0.000", "Ir 1.358 -2.352 0.001", "Ir -2.716 0.000 0.000", "Ir -1.359 2.352 -0.001", "Ir 1.360 -0.784 -2.226", "Ir -0.001 -1.572 2.225", "Ir -1.360 0.785 2.225", "Ir -1.361 -0.786 -2.226", "Ir 0.000 1.572 -2.225", "Ir 1.362 0.786 2.226", "Ir 2.713 1.566 -2.215", "Ir -2.713 -1.566 2.214", "Ir 0.000 -3.132 -2.214", "Ir 2.712 -1.567 2.214", "Ir -2.713 1.566 -2.215", "Ir -0.001 3.133 2.213", "Ir 1.358 0.784 -4.441", "Ir 2.722 3.138 2.218", "Ir 4.078 -0.789 -2.219", "Ir -4.078 -2.354 0.000", "Ir 0.000 -4.709 -0.001", "Ir -4.079 0.790 2.217", "Ir -4.078 2.355 0.000", "Ir -2.723 -3.138 -2.219", "Ir -1.357 3.927 -2.219", "Ir 0.000 -1.568 -4.441", "Ir 1.356 -3.928 2.218"]}, "run_times": ["r²SCAN relaxation of the perfect crystal, in the DFT code (1 atoms): 14 s on 8 vCPUs (AMD EPYC).", "r²SCAN single points of the perfect crystal, in the DFT code (10 atoms): 239 s on 8 vCPUs (AMD EPYC).", "r²SCAN relaxations and single points along a slip, in the DFT code, 2 runs (10 atoms): 245 to 1,993 s each on 16 vCPUs (AMD EPYC).", "a search of a guest's sites and forms on the learned potential PET-MAD (120 atoms): 42 s on 16 vCPUs (Intel Xeon).", "r²SCAN runs of the wide cell without a guest, in the DFT code, 2 runs (120 atoms): 381 to 1,418 s each on 16 vCPUs (AMD EPYC).", "r²SCAN relaxation and single point of a guest at one site, in the DFT code, 5 runs (120 atoms): 1,265 to 3,864 s each on 32 vCPUs (AMD EPYC, Intel Xeon).", "PBEsol search for the perfect crystal's volume, in the DFT code (1 atoms): 5 s on 8 vCPUs (AMD EPYC).", "PBEsol single points on r²SCAN's structures, in the DFT code, 3 runs (120 atoms): 1,599 to 1,960 s each on 16 vCPUs (AMD EPYC 9755, Intel Xeon).", "RPBE search for the perfect crystal's volume, in the DFT code (1 atoms): 4 s on 8 vCPUs (AMD EPYC).", "RPBE single points on r²SCAN's structures, in the DFT code, 3 runs (120 atoms): 1,344 to 2,570 s each on 16 vCPUs (AMD EPYC 9755, Intel Xeon)."]}